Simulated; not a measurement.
{"formula": "Gd5Mg3", "space_group": "P4/mmm", "property": "magnetic ground state among collinear orders", "method": {"name": "r²SCAN", "program": "dft", "known_error": "On compounds whose moments are Gd's in our tests, it told rightly whether a magnet has a net moment or is an antiferromagnet in 74 of 88, and gave a net moment to 14 of the 68 antiferromagnets. Its competing phases and elements may have used any of our builds. Put on one zero, their energies agreed within 0.13 meV per atom in nine of ten, but about one magnetic run in fifty ended in another state."}, "notes": ["The moments are spins alone, and a site's is that within a sphere whose radius is about 0.4 of its atom's shortest bond.", "A label such as Gd1 counts that element's sites, in the structure's order.", "The polarisation is averaged over about 0.1 eV.", "r²SCAN can choose the wrong magnetic order in a metal."], "caution": "Some of these results are doubtful; see the notes after them.", "values": {"magnetic_order": "ferromagnetic", "kind_of_order_is_decided_in_this_method": false, "net_moment_μB_per_formula_unit": 40.21, "magnetisation_T": 1.96, "site_moments_μB": {"Gd1": 7.42, "Gd2": 7.49, "Gd3": 7.52}, "spin_polarisation_at_fermi_level_percent": 1, "list_of_orders": [{"order": "parallel spins", "energy_meV_per_magnetic_atom": 0}, {"order": "spins opposed in none of the Gd2–Gd3 pairs at 3.57 Å, 1/5 of the Gd3–Gd3 pairs at 3.85 Å and none of the Gd1–Gd2 pairs at 3.85 Å", "energy_meV_per_magnetic_atom": 3.8}, {"order": "spins opposed in none of the Gd2–Gd3 pairs at 3.57 Å, 1/5 of the Gd3–Gd3 pairs at 3.85 Å and half of the Gd1–Gd2 pairs at 3.85 Å", "energy_meV_per_magnetic_atom": 10.3}, {"order": "spins opposed in all of the Gd2–Gd3 pairs at 3.57 Å, 1/5 of the Gd3–Gd3 pairs at 3.85 Å and half of the Gd1–Gd2 pairs at 3.85 Å", "energy_meV_per_magnetic_atom": 77}]}, "structure": {"cell": {"a": 3.847, "c": 16.167}, "sites": [["Gd", "1a", 0, 0, 0], ["Gd", "2g", 0, 0, 0.238], ["Gd", "2h", 0.5, 0.5, 0.381], ["Mg", "1b", 0, 0, 0.5], ["Mg", "2h", 0.5, 0.5, 0.1185]], "relaxed_in": "r²SCAN", "starting_structure": "a guess, made by putting other elements into another crystal's structure, and relaxing or resizing it with learned potentials"}, "ground_state": {"method": "r²SCAN", "program": "dft", "energy_above_hull_meV_per_atom": 5}, "notes_on_the_results": {"notes": ["By their coarse meshes of k-points, the list's energies can be several meV off.", "The magnetic order is undecided, since the lowest states are too close to rank with confidence. One of them has opposed spins and no net moment, and the values are for another.", "This is the lowest state found from 22 collinear starts. The list's distances and energies, per Gd, are from rougher runs with fewer k-points, on the structure relaxed from parallel spins. With the two compared states relaxed and with the full k-points, the best other state lies 3.8 meV per Gd higher. The list leaves out further states, from +14.1 up."]}}